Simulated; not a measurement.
{"series": "Adsorption of Hacac on layered materials", "what_changes": "the material", "about": "These values are gathered from the members' own records, and the series may have further members that aren't given here. A pair of members is compared in the methods that have both. The methods disagree on it if two put it in opposite orders, each by more than any stated margin, and it's otherwise too close to tell if one is within that margin. Signs are counted likewise. A percentage is null where the mean size is within the margin. Agreement between methods doesn't show that they're right.", "quantities": [{"quantity": "adsorption energy, in eV", "methods_and_checks": ["Plane-wave PAW DFT, with one adsorbate in a periodic slab's cell. A learned potential proposed the poses, r²SCAN+rVV10 relaxed the best, and the other functionals took its lowest structure, which they relaxed again on metals and left as it was elsewhere, so another form may be lower in them. Each value is for the lowest structure found in which the adsorbate stays whole, counted from the clean slab and the free adsorbate, and is negative for binding. A member that reacted in every start, or in effect in its lowest structure, is missing. Reactions weren't searched for and no barrier was calculated, so a member with no remark on a lower product may be only metastable too. Members can also differ in their cell, as each one's coverage shows, and unlike surfaces in their slab's thickness and in how fully they're ended."], "members": [{"member": "a free sheet of graphene", "note": "0.8 per nm²; no bond to the surface", "r²SCAN+rVV10": -0.56, "rev-vdW-DF2": -0.52, "RPBE-D3": -0.5}, {"member": "graphite(0001)", "note": "0.8 per nm²; no bond to the surface", "r²SCAN+rVV10": -0.62, "rev-vdW-DF2": -0.57, "RPBE-D3": -0.54}, {"member": "a free monolayer of h-BN", "note": "0.7 per nm²; no bond to the surface; its class is unchecked against measurements", "r²SCAN+rVV10": -0.54, "rev-vdW-DF2": -0.49, "RPBE-D3": -0.47, "HSE06-D3": -0.53, "ωB97M-V": -0.63}, {"member": "a free monolayer of MoS₂", "note": "0.7 per nm²; no bond to the surface; its class is unchecked against measurements", "r²SCAN+rVV10": -0.54, "rev-vdW-DF2": -0.51, "RPBE-D3": -0.55, "HSE06-D3": -0.7, "ωB97M-V": -0.66}, {"member": "a free monolayer of MoSe₂", "note": "0.7 per nm²; no bond to the surface; its class is unchecked against measurements", "r²SCAN+rVV10": -0.53, "rev-vdW-DF2": -0.48, "RPBE-D3": -0.56, "HSE06-D3": -0.71, "ωB97M-V": -0.64}, {"member": "a free monolayer of WS₂", "note": "0.7 per nm²; no bond to the surface; its class is unchecked against measurements", "r²SCAN+rVV10": -0.54, "rev-vdW-DF2": -0.5, "RPBE-D3": -0.57, "HSE06-D3": -0.73, "ωB97M-V": -0.66}, {"member": "a free monolayer of WSe₂", "note": "0.7 per nm²; no bond to the surface; its class is unchecked against measurements", "r²SCAN+rVV10": -0.53, "rev-vdW-DF2": -0.47, "RPBE-D3": -0.58, "HSE06-D3": -0.74, "ωB97M-V": -0.64}], "agreement": {"margin": 0.05, "all methods": {"on_each_member's_sign": {"agree": 7, "disagree": 0}, "on_each_pair's_order": {"agree": 1, "disagree": 0, "too_close_to_tell": 20}}, "rev-vdW-DF2 against r²SCAN+rVV10": {"on_each_member's_sign": {"agree": 7, "disagree": 0}, "on_each_pair's_order": {"agree": 5, "disagree": 0, "too_close_to_tell": 16}, "mean_difference": 0.0457, "mean_absolute_difference_as_percent_of_the_mean_size": 8.3, "mean_absolute_difference_in_changes_between_members_as_percent_of_their_mean_size": null}, "RPBE-D3 against r²SCAN+rVV10": {"on_each_member's_sign": {"agree": 7, "disagree": 0}, "on_each_pair's_order": {"agree": 1, "disagree": 0, "too_close_to_tell": 20}, "mean_difference": 0.0129, "mean_absolute_difference_as_percent_of_the_mean_size": 8.5, "mean_absolute_difference_in_changes_between_members_as_percent_of_their_mean_size": null}, "HSE06-D3 against r²SCAN+rVV10": {"on_each_member's_sign": {"agree": 5, "disagree": 0}, "on_each_pair's_order": {"agree": 0, "disagree": 0, "too_close_to_tell": 10}, "mean_difference": -0.146, "mean_absolute_difference_as_percent_of_the_mean_size": 28.0, "mean_absolute_difference_in_changes_between_members_as_percent_of_their_mean_size": null}, "ωB97M-V against r²SCAN+rVV10": {"on_each_member's_sign": {"agree": 5, "disagree": 0}, "on_each_pair's_order": {"agree": 0, "disagree": 0, "too_close_to_tell": 10}, "mean_difference": -0.11, "mean_absolute_difference_as_percent_of_the_mean_size": 20.5, "mean_absolute_difference_in_changes_between_members_as_percent_of_their_mean_size": null}}}]}